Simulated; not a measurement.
{"series": "Reactions of WH2Cl3 in the gas: exchange at W–Cl", "what_changes": "the other molecule", "about": "These values are gathered from the members' own records, and the series may have further members that aren't given here. A pair of members is compared in the methods that have both. The methods disagree on it if two put it in opposite orders, each by more than any stated margin, and it's otherwise too close to tell if one is within that margin. Signs are counted likewise. A percentage is null where the mean size is within the margin. Agreement between methods doesn't show that they're right.", "quantities": [{"quantity": "the reaction's enthalpy at 298 K, in kJ/mol", "methods_and_checks": ["Single points in def2-TZVPD in PySCF, on ωB97X-D3(BJ) structures (or in a few cases ωB97X-V's) that the learned potential OrbMol-v2 proposed, with harmonic thermal terms. Each is one reaction of free molecules in the gas, which was listed by rule, and the pair may react faster in another way. Against measurements on small molecules, ωB97M-V missed three of our five marks. Its reaction enthalpies are off by 7 kJ/mol on average (8%) in 27 cases with no transition metal, which passed, and by 20 (24%) in 14 with one, which missed. Its 16 rates of abstraction are off threefold on average, which passed. Its 12 other rates are off twentyfold, and their changes between like cases by 106%, which missed. The worst are its only two of transition metals: Ti(NMe2)4 with NH3 is ten million times too slow, for no known reason, and Fe(CO)4 with H2, which changes spin, 20,000 times too fast. Its 20 activation energies are off by 7 kJ/mol (42%), which missed. In that order CCSD(T), which lacks that Ti case, is off by 6%, 16%, elevenfold, eightfold and 21%. Four more cases have no calculated rate. Nearly all the rates are of silanes and germanes, and none is of Mo, W, Ru, Rh or Ir, nor of an exchange between centres, a silylation, an addition to an oxo or a transfer of O."], "members": [{"member": "WH2Cl3 + AlH3 → WH3Cl2 + AlH2Cl", "note": "Its own record has doubts.", "ωB97M-V": -61.4, "PW6B95-D3(BJ)": -54.3, "PBE0-D3(BJ)": -55.6, "r²SCAN-D4": -55.5}, {"member": "WH2Cl3 + BH3 → WH3Cl2 + BH2Cl", "note": "Its own record has doubts.", "ωB97M-V": 2.8, "PW6B95-D3(BJ)": 7.4, "PBE0-D3(BJ)": 4.7, "r²SCAN-D4": 8.5}, {"member": "WH2Cl3 + H2 → WH3Cl2 + HCl", "note": "Its own record has doubts.", "ωB97M-V": 89.4, "PW6B95-D3(BJ)": 99.0, "PBE0-D3(BJ)": 94.0, "r²SCAN-D4": 103.6}, {"member": "WH2Cl3 + SiH4 → WH3Cl2 + SiH3Cl", "note": "Its own record has doubts.", "ωB97M-V": 14.9, "PW6B95-D3(BJ)": 22.9, "PBE0-D3(BJ)": 20.8, "r²SCAN-D4": 24.6}], "agreement": {"margin": 4.0, "all methods": {"on_each_member's_sign": {"agree": 3, "disagree": 0, "too_close_to_tell": 1}, "on_each_pair's_order": {"agree": 6, "disagree": 0}}, "PW6B95-D3(BJ) against ωB97M-V": {"on_each_member's_sign": {"agree": 3, "disagree": 0, "too_close_to_tell": 1}, "on_each_pair's_order": {"agree": 6, "disagree": 0}, "mean_difference": 7.32, "mean_absolute_difference_as_percent_of_the_mean_size": 17.4, "mean_absolute_difference_in_changes_between_members_as_percent_of_their_mean_size": 3.4}, "PBE0-D3(BJ) against ωB97M-V": {"on_each_member's_sign": {"agree": 3, "disagree": 0, "too_close_to_tell": 1}, "on_each_pair's_order": {"agree": 6, "disagree": 0}, "mean_difference": 4.55, "mean_absolute_difference_as_percent_of_the_mean_size": 10.8, "mean_absolute_difference_in_changes_between_members_as_percent_of_their_mean_size": 2.8}, "r²SCAN-D4 against ωB97M-V": {"on_each_member's_sign": {"agree": 3, "disagree": 0, "too_close_to_tell": 1}, "on_each_pair's_order": {"agree": 6, "disagree": 0}, "mean_difference": 8.87, "mean_absolute_difference_as_percent_of_the_mean_size": 21.1, "mean_absolute_difference_in_changes_between_members_as_percent_of_their_mean_size": 6.3}}}, {"quantity": "the enthalpy of the fastest path's highest saddle over the free reactants at 298 K, in kJ/mol", "methods_and_checks": ["Single points in def2-TZVPD in PySCF, on ωB97X-D3(BJ) structures (or in a few cases ωB97X-V's) that the learned potential OrbMol-v2 proposed, with harmonic thermal terms. Each is one reaction of free molecules in the gas, which was listed by rule, and the pair may react faster in another way. Against measurements on small molecules, ωB97M-V missed three of our five marks. Its reaction enthalpies are off by 7 kJ/mol on average (8%) in 27 cases with no transition metal, which passed, and by 20 (24%) in 14 with one, which missed. Its 16 rates of abstraction are off threefold on average, which passed. Its 12 other rates are off twentyfold, and their changes between like cases by 106%, which missed. The worst are its only two of transition metals: Ti(NMe2)4 with NH3 is ten million times too slow, for no known reason, and Fe(CO)4 with H2, which changes spin, 20,000 times too fast. Its 20 activation energies are off by 7 kJ/mol (42%), which missed. In that order CCSD(T), which lacks that Ti case, is off by 6%, 16%, elevenfold, eightfold and 21%. Four more cases have no calculated rate. Nearly all the rates are of silanes and germanes, and none is of Mo, W, Ru, Rh or Ir, nor of an exchange between centres, a silylation, an addition to an oxo or a transfer of O."], "members": [{"member": "WH2Cl3 + H2 → WH3Cl2 + HCl", "note": "Its own record has doubts.", "ωB97M-V": 95.3, "PW6B95-D3(BJ)": 95.8, "PBE0-D3(BJ)": 84.1, "r²SCAN-D4": 86.7}, {"member": "WH2Cl3 + SiH4 → WH3Cl2 + SiH3Cl", "note": "Its own record has doubts.", "ωB97M-V": 53.1, "PW6B95-D3(BJ)": 46.9, "PBE0-D3(BJ)": 45.0, "r²SCAN-D4": 52.3}], "agreement": {"margin": 4.0, "all methods": {"on_each_member's_sign": {"agree": 2, "disagree": 0}, "on_each_pair's_order": {"agree": 1, "disagree": 0}}, "PW6B95-D3(BJ) against ωB97M-V": {"on_each_member's_sign": {"agree": 2, "disagree": 0}, "on_each_pair's_order": {"agree": 1, "disagree": 0}, "mean_difference": -2.85, "mean_absolute_difference_as_percent_of_the_mean_size": 4.5, "mean_absolute_difference_in_changes_between_members_as_percent_of_their_mean_size": 15.9}, "PBE0-D3(BJ) against ωB97M-V": {"on_each_member's_sign": {"agree": 2, "disagree": 0}, "on_each_pair's_order": {"agree": 1, "disagree": 0}, "mean_difference": -9.65, "mean_absolute_difference_as_percent_of_the_mean_size": 13.0, "mean_absolute_difference_in_changes_between_members_as_percent_of_their_mean_size": 7.3}, "r²SCAN-D4 against ωB97M-V": {"on_each_member's_sign": {"agree": 2, "disagree": 0}, "on_each_pair's_order": {"agree": 1, "disagree": 0}, "mean_difference": -4.7, "mean_absolute_difference_as_percent_of_the_mean_size": 6.3, "mean_absolute_difference_in_changes_between_members_as_percent_of_their_mean_size": 18.5}}}]}